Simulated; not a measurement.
{"formula": "Fr2(NH3)H2", "space_group": "Cm", "property": "Bader charges", "method": {"name": "r²SCAN, with Bader's analysis of the density", "program": "our DFT code", "known_error": "In our tests on over 100 crystals, our DFT code's and VASP's mean charges of an element differed by 0.01 e in the median, and by about 0.3 e at most, in perchlorates, where our DFT code's match a calculation with all the electrons."}, "notes": ["Sites are numbered by element in the order of the structure's list, and are given only where an element's atoms differ by 0.05 e or more.", "A Bader charge is not an oxidation state: in a salt it's usually smaller, and in an alloy it also counts how the atoms share the space.", "Our own script averages the atoms' charges, and gives any maximum of the density on a bond between two like atoms of a non-metal or metalloid to those atoms.", "The values leave out spin–orbit coupling.", "The remaining notes are on the crystal's structure and ground state.", "Nearly all the compounds of Fr from which the hull is built are copies of like elements' compounds, so a missing competing phase is likelier than usual.", "The gap in r²SCAN is typically 20 to 30% too narrow, by our tests."], "structure": {"cell": {"a": 10.75, "b": 4.58, "c": 7.195, "beta": 96.51}, "sites": [["Fr", "2a", 0, 0, 0], ["Fr", "2a", 0.2978, 0, 0.4044], ["N", "2a", 0.5608, 0, 0.6943], ["H", "2a", 0.0119, 0, 0.449], ["H", "2a", 0.6382, 0, 0.7911], ["H", "2a", 0.7187, 0, 0.081], ["H", "4b", 0.0611, 0.3185, 0.6098]], "relaxed_in": "r²SCAN", "starting_structure": "a guess, made by putting other elements into another crystal's structure, with its cell estimated from like compounds, by learned potentials and a fit to DFT's volumes"}, "values": {"mean_charges_e": {"Fr": 0.8, "N": -1.29, "H": -0.06}, "charges_of_unlike_sites_e": {"H1": -0.72, "H2": 0.37, "H3": -0.75, "H4": 0.39}, "mean_basin_volumes_Å3": {"Fr": 46.4, "N": 20.2, "H": 10.5}}, "ground_state": {"method": "r²SCAN", "program": "our DFT code", "energy_above_hull_meV_per_atom": 15, "magnetic_order": "none"}, "notes_on_the_results": {"notes": ["The basins leave out 6% of the cell, where the density is under 0.001 electrons per bohr³."]}, "run_times": {"this_property": ["Our DFT code, r²SCAN single point with Bader charges (8 atoms, 240 k-points): 44 s on 4 vCPUs (Intel Xeon)."]}}